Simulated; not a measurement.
{"formula": "Y5P4Se", "space_group": "C2/m", "property": "Bader charges", "method": {"name": "r²SCAN, with Bader's analysis of the density", "program": "our DFT code", "known_error": "In our tests on over 100 crystals, our DFT code's and VASP's mean charges of an element differed by 0.01 e in the median, and by about 0.3 e at most, in perchlorates, where our DFT code's match a calculation with all the electrons."}, "notes": ["A Bader charge is not an oxidation state: in a salt it's usually smaller, and in an alloy it also counts how the atoms share the space.", "Our own script averages the atoms' charges, and gives any maximum of the density on a bond between two like atoms of a non-metal or metalloid to those atoms.", "Electrons between the atoms, as in an electride, count as an atom's unless the density has a maximum there."], "values": {"mean_charges_e": {"Y": 1.84, "P": -1.93, "Se": -1.47}, "mean_basin_volumes_Å3": {"Y": 15.2, "P": 31.0, "Se": 31.4}}, "structure": {"cell": {"a": 13.358, "b": 4.027, "c": 9.868, "beta": 119.52}, "sites": [["Y", "2a", 0, 0, 0], ["Y", "4i", 0.2039, 0, 0.8089], ["Y", "4i", 0.3945, 0, 0.6067], ["P", "4i", 0.2024, 0, 0.3001], ["P", "4i", 0.4018, 0, 0.103], ["Se", "2c", 0, 0, 0.5]], "relaxed_in": "r²SCAN", "starting_structure": "a guess, made by putting other elements into another crystal's structure, and relaxing or resizing it with learned potentials"}, "ground_state": {"method": "r²SCAN", "program": "our DFT code", "energy_above_hull_meV_per_atom": 0, "magnetic_order": "none"}, "notes_on_the_results": {"notes": ["The remaining notes are on the crystal's structure and ground state.", "An estimate puts this formula's other structure higher. It rests on a stored DFT result in our DFT code's r²SCAN+rVV10, shifted by a fit to the scale of our DFT code's r²SCAN. Only the shift depends on a structure that a learned potential relaxed."]}, "run_times": {"this_property": ["Our DFT code, r²SCAN single point with Bader charges (10 atoms, 400 k-points): 12 s on 16 vCPUs (AMD EPYC)."]}}